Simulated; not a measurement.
{"material": "R-3 MgTiO₃(0001) on P6₃/mmc WSe₂(0001)", "family": "junctions of semiconductors and insulators", "design": {"substrate": "WSe2", "film": "MgTiO3", "fit": 1}, "method": "One abrupt interface between two stoichiometric slabs in vacuum, at 0 K, with the film strained to the substrate. Indices are on the axes of each space group's standard setting. Each crystal was relaxed beforehand in r²SCAN+rVV10 in VASP. The learned potential PET-MAD ranked its faces and endings, and with D3 chose the arrangement, and but for magnetic metals and some other magnets set the film's thinning and inner displacements and each slab's far face, which DFT holds as they are. r²SCAN+rVV10 in our DFT code (PAW, 480 eV, dipole correction) relaxed up to 6 Å on each side of the interface, and the same atoms of each slab alone, for up to three pairs of endings. The values are those of the pair with the highest work of separation less the cost of its two cuts, which is the potential's less what the bare slabs gain in DFT. Band edges are those of the unstrained bulk crystals in HSE06, plus any spin–orbit shift from r²SCAN in VASP, lined up by the atoms' potentials in each slab's middle, and followed to the interface along any field there.", "check_against_measurements": {"summary": "The valence offsets were compared with published measurements on 103 pairs, whatever face was measured, and the conduction offsets on 40, many of them derived from measured gaps. They were 0.91 and 0.93 eV off (root mean square). Half of the valence offsets were within 0.38 eV, but 19 missed by over 1 eV, and the worst by 3.9 eV. Sorted afterwards, those with a face that is said to be made neutral by a partly filled plane, or with a warning of a field, did no better than predicting no change, and those with a gap of over 6 eV were about 1.2 eV off. The work and the dipole are unchecked. About a fifth of the library was added after this comparison: most of its magnets, ordered alloys and semimetals, every crystal of over 24 atoms, and those with Pr, Nd or a noble gas.", "properties": {"valence offset": {"bar": "missed, with a mean error in a change of 0.92 eV, against a bar of 0.35 and 1.76 for predicting no change", "least_change_taken_as_resolved": "0.95 eV"}, "conduction offset": {"bar": "missed, with a mean error in a change of 0.70 eV, against a bar of 0.35 and 1.42 for predicting no change", "least_change_taken_as_resolved": "0.95 eV"}}}, "known_limit": "Our DFT code often warns that a k-mesh, which is shifted off Γ, lacks the crystal's symmetry. For 107 bulk crystals with that warning, the HSE06 gaps were within 0.1 eV of VASP's. Its effect on the slabs is untested.", "warnings": ["Nothing tests how far the two crystals would react in time, or whether this interface could be grown. Other faces, endings or oxygen contents can give very different values."], "substrate": {"formula": "WSe2", "space_group": "P6_3/mmc", "lattice_lengths_A": [3.299, 3.299, 13.083], "face": "(0001)", "cells_in_the_ending": 1, "outer_planes_before_relaxing": "Se, W at 1.7 Å", "on_the_relaxed_bare_face": "each element's outermost atom lies at a depth of 0.0 Å for Se and 1.7 Å for W", "hse06_gap_eV": 1.42, "r2scan_rvv10_gap_without_spin_orbit_coupling_eV": 1.12, "spin_orbit_coupling_included": true, "bare_ionisation_energy_eV": 5.12, "bare_electron_affinity_eV": 3.7}, "film": {"formula": "MgTiO3", "space_group": "R-3", "lattice_lengths_A": [5.045, 5.045, 13.805], "face": "(0001)", "cells_in_the_ending": 1, "outer_planes_before_relaxing": "Mg, O₃ at 0.9 Å, Ti at 1.7 Å, Ti at 2.3 Å", "on_the_relaxed_bare_face": "each element's outermost atom lies at a depth of 0.0 Å for Mg, 0.3 Å for O and 1.1 Å for Ti", "note": "The lattice lengths are the unstrained crystal's, and the bare levels the strained film's.", "hse06_gap_eV": 5.27, "r2scan_rvv10_gap_without_spin_orbit_coupling_eV": 4.02, "spin_orbit_coupling_included": false, "bare_ionisation_energy_eV": 6.84, "bare_electron_affinity_eV": 1.58}, "fit": "3 cells of MgTiO₃(0001) on 7 of WSe₂(0001), with [10-10] along [5-4-10], in 66.0 Å² and 204 atoms; the film is strained by −0.1% and −0.1% in the plane and +0.3% along its normal", "values": {"valence_offset_eV": -1.49, "conduction_offset_eV": 2.37, "work_of_separation_J_per_m2": 0.42, "shortest_distance_across_A": 2.95, "interface_dipole_eV": 0.24, "alignment": "straddling (type I), with the lower conduction edge in WSe₂ and the higher valence edge in WSe₂"}, "standard_errors": {}, "definitions": {"valence_offset_eV": "The film's valence edge less the substrate's.", "conduction_offset_eV": "The film's conduction edge less the substrate's.", "work_of_separation_J_per_m2": "The energy to part the interface into two relaxed slabs, with the film still strained.", "shortest_distance_across_A": "The shortest distance between an atom of the substrate and one of the film.", "interface_dipole_eV": "How far joining raises the film's levels against the substrate's, from where a common vacuum level puts them."}, "search": ["the learned potential PET-MAD, with D3's dispersion, relaxed 32 placings, and has a work of separation of 0.59 J/m² for this one", "WSe₂ ends, before relaxing and in one cell of its face, in Se, W at 1.7 Å", "MgTiO₃ ends, before relaxing and in one cell of its face, in Mg, O₃ at 0.9 Å, Ti at 1.7 Å, Ti at 2.3 Å"], "other_endings": [], "bonding": "shortest distance across 2.95 Å (Mg–Se, the film's atom first); contacts within 1.17 times their covalent radii and 0.7 Å of both atoms' shortest: Mg–Se 4.5 per nm² at 2.95–2.97 Å", "structure": {"cell_A": [[-1.65, 8.572, 0.0], [-6.599, -5.715, 0.0], [0.0, 0.0, 56.0]], "symbols": "Se W Se Se W Se Se W Se Se W Se Se W Se Se W Se Se W Se Se W Se Se W Se Se W Se Se W Se Se W Se Se W Se Se W Se Se W Se Se W Se Se W Se Se W Se Se W Se Se W Se Se W Se Se W Se Se W Se Se W Se Se W Se Se W Se Se W Se Se W Se Mg O O O Ti Ti O O O Mg Mg O O O Ti Ti O O O Mg Mg O O O Ti Ti O O O Mg Mg O O O Ti Ti O O O Mg Mg O O O Ti Ti O O O Mg Mg O O O Ti Ti O O O Mg Mg O O O Ti Ti O O O Mg Mg O O O Ti Ti O O O Mg Mg O O O Ti Ti O O O Mg Mg O O O Ti Ti O O O Mg Mg O O O Ti Ti O O O Mg Mg O O O Ti Ti O O O Mg", "substrate_atoms": 84, "positions_from_the_learned_potential_A": [[-3.29, -1.91, 6.66], [-4.95, -0.96, 8.32], [-3.3, -1.91, 9.99], [-4.95, -0.95, 13.3], [-3.3, -1.9, 14.97], [-4.95, -0.95, 16.63], [-3.3, -1.9, 19.84], [-4.95, -0.95, 21.51], [-3.3, -1.9, 23.18], [-4.96, -0.96, 26.48], [-3.34, -1.91, 28.16], [-4.99, -0.96, 29.81], [-4.94, 0.95, 6.66], [-6.59, 1.9, 8.32], [-4.95, 0.95, 9.99], [-6.6, 1.9, 13.3], [-4.95, 0.95, 14.97], [-6.6, 1.9, 16.63], [-4.95, 0.95, 19.84], [-6.6, 1.9, 21.51], [-4.95, 0.95, 23.18], [-6.62, 1.89, 26.48], [-4.97, 0.94, 28.15], [-6.6, 1.91, 29.81], [-1.64, 0.95, 6.66], [-3.3, 1.9, 8.32], [-1.65, 0.95, 9.99], [-3.3, 1.9, 13.3], [-1.65, 0.95, 14.97], [-3.3, 1.9, 16.63], [-1.65, 0.95, 19.84], [-3.3, 1.9, 21.51], [-1.65, 0.95, 23.18], [-3.32, 1.9, 26.48], [-1.67, 0.96, 28.14], [-3.31, 1.88, 29.81], [-3.29, 3.8, 6.66], [-4.95, 4.76, 8.32], [-3.3, 3.8, 9.99], [-4.95, 4.76, 13.3], [-3.3, 3.81, 14.97], [-4.95, 4.76, 16.63], [-3.3, 3.81, 19.84], [-4.95, 4.76, 21.51], [-3.3, 3.81, 23.18], [-4.96, 4.75, 26.49], [-3.31, 3.79, 28.16], [-4.98, 4.74, 29.79], [-6.59, 3.8, 6.66], [-6.59, -3.82, 8.32], [-6.59, 3.8, 9.99], [-6.6, -3.81, 13.3], [-6.6, 3.81, 14.97], [-6.6, -3.81, 16.63], [-6.6, 3.81, 19.84], [-6.6, -3.81, 21.51], [-6.6, 3.81, 23.18], [-6.62, -3.82, 26.46], [-6.63, 3.8, 28.14], [-6.62, -3.82, 29.81], [-6.59, -1.91, 6.66], [-1.65, 4.76, 8.32], [-6.59, -1.91, 9.99], [-1.65, 4.76, 13.3], [-6.6, -1.9, 14.97], [-1.65, 4.76, 16.63], [-6.6, -1.9, 19.84], [-1.65, 4.76, 21.51], [-6.6, -1.9, 23.18], [-1.67, 4.76, 26.49], [-6.61, -1.92, 28.14], [-1.65, 4.76, 29.8], [-1.64, 6.66, 6.66], [-1.65, -0.96, 8.32], [-1.65, 6.66, 9.99], [-1.65, -0.95, 13.3], [-1.65, 6.67, 14.97], [-1.65, -0.95, 16.63], [-1.65, 6.67, 19.84], [-1.65, -0.95, 21.51], [-1.65, 6.67, 23.18], [-1.67, -0.96, 26.49], [-1.66, 6.67, 28.16], [-1.68, -0.95, 29.79], [-2.2, -0.05, 49.34], [-1.73, 6.15, 49.01], [-6.15, 2.02, 49.0], [-0.36, 0.25, 49.0], [-3.3, 5.66, 48.18], [-7.7, 1.85, 47.67], [-2.72, 7.12, 46.81], [-4.85, 5.44, 46.81], [-2.33, 4.43, 46.81], [-7.15, -1.0, 45.85], [-3.3, 5.66, 45.31], [-6.09, 2.33, 44.39], [-0.66, 0.15, 44.39], [-1.49, 5.94, 44.39], [-7.7, 1.85, 43.58], [-7.15, -1.0, 42.97], [-7.11, 3.28, 42.16], [-2.63, 7.37, 42.16], [-6.75, 0.63, 42.16], [-3.3, 5.66, 41.26], [-7.7, 1.85, 40.67], [-3.89, 4.24, 39.78], [-1.76, 5.86, 39.78], [-2.59, -1.68, 39.78], [-2.2, -0.05, 38.96], [-3.3, 5.66, 38.36], [-4.91, 5.19, 37.55], [-2.08, 4.51, 37.55], [-2.91, 7.29, 37.55], [-7.7, 1.85, 36.62], [-2.2, -0.05, 36.06], [-1.69, 6.13, 35.16], [-6.15, 2.06, 35.14], [-0.4, 0.24, 35.14], [-3.3, 5.66, 34.28], [-7.69, 1.85, 33.77], [-2.67, 7.09, 32.97], [-4.84, 5.49, 32.97], [-2.37, 4.41, 32.97], [-7.16, -1.02, 32.42], [-5.5, 3.76, 49.34], [-3.38, 1.39, 49.01], [-1.2, 2.97, 49.0], [-3.66, 4.06, 49.0], [-4.95, 0.9, 48.18], [-2.75, 2.81, 47.67], [-4.37, 2.36, 46.81], [-6.5, 0.68, 46.81], [-3.98, -0.33, 46.81], [-2.2, -0.05, 45.85], [-4.95, 0.9, 45.31], [-1.14, 3.28, 44.39], [-3.96, 3.96, 44.39], [-3.14, 1.18, 44.39], [-2.75, 2.81, 43.58], [-2.2, -0.05, 42.97], [-2.16, 4.24, 42.16], [-4.28, 2.6, 42.16], [-1.81, 1.58, 42.16], [-4.95, 0.9, 41.26], [-2.75, 2.81, 40.67], [-5.54, -0.53, 39.78], [-3.41, 1.1, 39.78], [-5.89, 2.13, 39.78], [-5.5, 3.76, 38.96], [-4.95, 0.9, 38.36], [-6.56, 0.43, 37.55], [-3.73, -0.25, 37.55], [-4.56, 2.53, 37.55], [-2.75, 2.81, 36.62], [-5.5, 3.76, 36.06], [-3.34, 1.36, 35.14], [-1.2, 3.01, 35.14], [-3.7, 4.04, 35.16], [-4.95, 0.9, 34.25], [-2.76, 2.8, 33.77], [-4.34, 2.36, 32.94], [-6.51, 0.7, 32.94], [-3.99, -0.35, 32.94], [-2.17, -0.05, 32.43], [-7.15, -1.0, 49.34], [-5.03, -3.37, 49.01], [-2.85, -1.79, 49.0], [-5.31, -0.7, 49.0], [-6.6, -3.86, 48.18], [-4.4, -1.96, 47.67], [-6.02, -2.4, 46.81], [-1.55, 1.63, 46.81], [-7.28, 3.48, 46.81], [-5.5, 3.76, 45.85], [-6.6, -3.86, 45.31], [-2.79, -1.48, 44.39], [-5.61, -0.8, 44.39], [-4.79, -3.59, 44.39], [-4.4, -1.96, 43.58], [-5.5, 3.76, 42.97], [-3.81, -0.53, 42.16], [-5.93, -2.16, 42.16], [-5.11, 5.39, 42.16], [-6.6, -3.86, 41.26], [-4.4, -1.96, 40.67], [-0.59, 0.43, 39.78], [-5.06, -3.66, 39.78], [-0.94, 3.08, 39.78], [-7.15, -1.0, 38.96], [-6.6, -3.86, 38.36], [-1.61, 1.38, 37.55], [-7.03, 3.56, 37.55], [-6.2, -2.23, 37.55], [-4.4, -1.95, 36.62], [-7.14, -1.0, 36.06], [-4.99, -3.4, 35.14], [-2.85, -1.75, 35.16], [-5.35, -0.72, 35.14], [-6.6, -3.86, 34.26], [-4.39, -1.95, 33.77], [-5.96, -2.43, 32.93], [-1.56, 1.69, 32.93], [-7.32, 3.45, 32.93], [-5.51, 3.78, 32.42]], "relaxed_positions_A": [[-3.29, -1.91, 6.66], [-4.95, -0.96, 8.32], [-3.3, -1.91, 9.99], [-4.95, -0.95, 13.3], [-3.3, -1.9, 14.97], [-4.95, -0.95, 16.63], [-3.3, -1.9, 19.84], [-4.95, -0.95, 21.51], [-3.3, -1.9, 23.18], [-4.95, -0.96, 26.44], [-3.31, -1.91, 28.12], [-4.96, -0.96, 29.78], [-4.94, 0.95, 6.66], [-6.59, 1.9, 8.32], [-4.95, 0.95, 9.99], [-6.6, 1.9, 13.3], [-4.95, 0.95, 14.97], [-6.6, 1.9, 16.63], [-4.95, 0.95, 19.84], [-6.6, 1.9, 21.51], [-4.95, 0.95, 23.18], [-6.6, 1.89, 26.44], [-4.95, 0.94, 28.11], [-6.59, 1.9, 29.78], [-1.64, 0.95, 6.66], [-3.3, 1.9, 8.32], [-1.65, 0.95, 9.99], [-3.3, 1.9, 13.3], [-1.65, 0.95, 14.97], [-3.3, 1.9, 16.63], [-1.65, 0.95, 19.84], [-3.3, 1.9, 21.51], [-1.65, 0.95, 23.18], [-3.3, 1.9, 26.44], [-1.65, 0.96, 28.1], [-3.3, 1.89, 29.78], [-3.29, 3.8, 6.66], [-4.95, 4.76, 8.32], [-3.3, 3.8, 9.99], [-4.95, 4.76, 13.3], [-3.3, 3.81, 14.97], [-4.95, 4.76, 16.63], [-3.3, 3.81, 19.84], [-4.95, 4.76, 21.51], [-3.3, 3.81, 23.18], [-4.95, 4.76, 26.45], [-3.3, 3.79, 28.11], [-4.96, 4.74, 29.76], [-6.59, 3.8, 6.66], [-6.59, -3.82, 8.32], [-6.59, 3.8, 9.99], [-6.6, -3.81, 13.3], [-6.6, 3.81, 14.97], [-6.6, -3.81, 16.63], [-6.6, 3.81, 19.84], [-6.6, -3.81, 21.51], [-6.6, 3.81, 23.18], [-6.6, -3.82, 26.42], [-6.61, 3.8, 28.1], [-6.6, -3.82, 29.78], [-6.59, -1.91, 6.66], [-1.65, 4.76, 8.32], [-6.59, -1.91, 9.99], [-1.65, 4.76, 13.3], [-6.6, -1.9, 14.97], [-1.65, 4.76, 16.63], [-6.6, -1.9, 19.84], [-1.65, 4.76, 21.51], [-6.6, -1.9, 23.18], [-1.65, 4.76, 26.45], [-6.59, -1.92, 28.1], [-1.64, 4.75, 29.76], [-1.64, 6.66, 6.66], [-1.65, -0.96, 8.32], [-1.65, 6.66, 9.99], [-1.65, -0.95, 13.3], [-1.65, 6.67, 14.97], [-1.65, -0.95, 16.63], [-1.65, 6.67, 19.84], [-1.65, -0.95, 21.51], [-1.65, 6.67, 23.18], [-1.65, -0.96, 26.45], [-1.64, 6.67, 28.12], [-1.66, -0.94, 29.76], [-2.19, -0.05, 49.3], [-1.73, 6.15, 48.97], [-6.15, 2.02, 48.97], [-0.36, 0.26, 48.97], [-3.29, 5.67, 48.14], [-7.69, 1.86, 47.63], [-2.71, 7.12, 46.77], [-4.85, 5.44, 46.77], [-2.33, 4.43, 46.77], [-7.15, -1.0, 45.82], [-3.3, 5.67, 45.28], [-6.09, 2.33, 44.35], [-0.66, 0.15, 44.35], [-1.49, 5.94, 44.35], [-7.69, 1.86, 43.54], [-7.14, -1.0, 42.94], [-7.1, 3.29, 42.12], [-2.63, 7.37, 42.12], [-6.75, 0.63, 42.12], [-3.3, 5.67, 41.23], [-7.69, 1.86, 40.64], [-3.89, 4.24, 39.74], [-1.76, 5.87, 39.74], [-2.59, -1.68, 39.74], [-2.2, -0.05, 38.93], [-3.3, 5.67, 38.32], [-4.9, 5.19, 37.51], [-2.08, 4.51, 37.51], [-2.9, 7.3, 37.51], [-7.7, 1.86, 36.6], [-2.19, -0.05, 36.04], [-1.68, 6.12, 35.11], [-6.14, 2.07, 35.09], [-0.41, 0.24, 35.08], [-3.29, 5.67, 34.24], [-7.69, 1.85, 33.73], [-2.65, 7.07, 32.91], [-4.84, 5.52, 32.91], [-2.4, 4.41, 32.91], [-7.17, -1.01, 32.52], [-5.49, 3.76, 49.3], [-3.38, 1.39, 48.97], [-1.2, 2.97, 48.97], [-3.66, 4.07, 48.97], [-4.94, 0.9, 48.14], [-2.75, 2.81, 47.63], [-4.36, 2.36, 46.77], [-6.5, 0.68, 46.77], [-3.97, -0.33, 46.77], [-2.2, -0.05, 45.82], [-4.95, 0.9, 45.28], [-1.14, 3.29, 44.35], [-3.96, 3.96, 44.35], [-3.14, 1.18, 44.35], [-2.75, 2.81, 43.54], [-2.2, -0.05, 42.94], [-2.15, 4.24, 42.12], [-4.28, 2.61, 42.12], [-1.8, 1.58, 42.12], [-4.95, 0.9, 41.23], [-2.75, 2.81, 40.64], [-5.54, -0.52, 39.74], [-3.41, 1.1, 39.74], [-5.89, 2.13, 39.74], [-5.49, 3.76, 38.93], [-4.95, 0.9, 38.32], [-6.55, 0.43, 37.51], [-3.73, -0.25, 37.51], [-4.55, 2.53, 37.51], [-2.75, 2.81, 36.6], [-5.5, 3.76, 36.04], [-3.33, 1.36, 35.09], [-1.19, 3.02, 35.09], [-3.71, 4.04, 35.11], [-4.95, 0.9, 34.21], [-2.76, 2.8, 33.73], [-4.33, 2.34, 32.89], [-6.49, 0.72, 32.89], [-4.01, -0.35, 32.89], [-2.17, -0.06, 32.53], [-7.14, -1.0, 49.3], [-5.03, -3.37, 48.97], [-2.85, -1.79, 48.97], [-5.31, -0.7, 48.97], [-6.59, -3.86, 48.14], [-4.39, -1.95, 47.63], [-6.01, -2.4, 46.77], [-1.55, 1.63, 46.77], [-7.27, 3.48, 46.77], [-5.5, 3.76, 45.82], [-6.6, -3.86, 45.28], [-2.79, -1.48, 44.35], [-5.61, -0.8, 44.35], [-4.79, -3.58, 44.35], [-4.39, -1.95, 43.54], [-5.5, 3.76, 42.94], [-3.8, -0.52, 42.12], [-5.93, -2.16, 42.12], [-5.1, 5.39, 42.12], [-6.59, -3.86, 41.23], [-4.4, -1.95, 40.64], [-0.59, 0.43, 39.74], [-5.06, -3.66, 39.74], [-0.94, 3.08, 39.74], [-7.14, -1.0, 38.93], [-6.59, -3.86, 38.32], [-1.6, 1.38, 37.51], [-7.03, 3.56, 37.51], [-6.2, -2.23, 37.51], [-4.39, -1.95, 36.6], [-7.14, -1.0, 36.04], [-4.99, -3.41, 35.09], [-2.85, -1.73, 35.11], [-5.36, -0.72, 35.09], [-6.59, -3.86, 34.2], [-4.39, -1.94, 33.73], [-5.95, -2.43, 32.87], [-1.55, 1.7, 32.87], [-7.33, 3.45, 32.87], [-5.5, 3.79, 32.52]], "largest_force_eV_per_A": 0.022}, "run_times": ["structure search with the learned potential PET-MAD and D3 (204 atoms): 309 s on 16 vCPUs (AMD EPYC).", "r²SCAN+rVV10 potentials and edges of a bulk crystal in our DFT code, 2 runs (6 to 10 atoms): 5 to 6 s each on 16 vCPUs (AMD EPYC).", "HSE06 band edges of a bulk crystal in our DFT code, 2 runs (6 to 10 atoms): 7 to 15 s each on 16 vCPUs (AMD EPYC).", "r²SCAN+rVV10 relaxation of a slab in our DFT code, 3 runs (84 to 204 atoms): 60 to 802 s each on 16 vCPUs (AMD EPYC).", "r²SCAN+rVV10 single point of a slab in our DFT code (204 atoms): 288 s on 60 vCPUs (AMD EPYC).", "r²SCAN+rVV10 single point of a slab in our DFT code, 2 runs (84 to 120 atoms): 133 to 153 s each on 16 vCPUs (Intel Xeon)."]}